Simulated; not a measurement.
{"formula": "Sc2IrSi", "space_group": "Amm2", "property": "plasma frequency and Fermi velocity", "method": {"name": "r²SCAN", "program": "The DFT code and BoltzTraP2 26.3.1", "known_error": "In our tests on 28 metals, its plasma frequencies missed the measured ones by 13% in the median and were mostly too high, most of all in the magnets Fe and FeSn, at 1.7 and 2.6 times the measured."}, "notes": ["BoltzTraP2 interpolated the bands from 475 irreducible k-points. The sums over the Fermi surface are at 300 K, without spin–orbit coupling. The plasma frequency is Drude's, unscreened. All electrons are taken to have one mean free path λ, which isn't calculated. Correlations that make electrons heavier are left out."], "structure": {"cell": {"a": 3.755, "b": 3.92, "c": 10.072}, "sites": [["Sc", "2a", 0, 0, 0], ["Sc", "2b", 0.5, 0, 0.2857], ["Ir", "2a", 0, 0, 0.7242], ["Si", "2b", 0.5, 0, 0.5724]], "relaxed_in": "r²SCAN", "starting_structure": "a guess, made by putting other elements into a known structure and scaling its cell"}, "values": {"plasma_frequency_eV": 3.79, "rms_fermi_velocity_1e5_m_per_s": 4.22, "resistivity_times_mean_free_path_1e-16_ohm_m2": 15.4, "lowest_plasma_frequency_eV": 2.39, "highest_plasma_frequency_eV": 4.47, "resistivity_times_mean_free_path_along_best_axis_1e-16_ohm_m2": 11.5, "resistivity_times_mean_free_path_along_worst_axis_1e-16_ohm_m2": 37.9}, "ground_state": {"method": "r²SCAN", "program": "dft", "energy_above_hull_meV_per_atom": 109, "magnetic_order": "none"}, "notes_on_the_results": {"notes": ["The plasma frequency is 4.47 eV along a, 4.17 along b and 2.39 along c, with a root mean square of 3.79. On their own k-mesh, these sums have 0.57 states per eV and atom at the Fermi level.", "The resistivity times λ is 11.5 × 10⁻¹⁶ Ω m² along b, 12.4 along a and 37.9 along c, with a harmonic mean of 15.4."]}, "run_times": {"this_property": ["r²SCAN single point with band energies, 3 runs (4 atoms, 576 k-points): from 15 s (bands at 170 k-points) to 20 s (bands at 320 k-points) on 4 vCPUs (AMD EPYC), summing to 54 s.", "BoltzTraP2, band interpolation and Boltzmann transport, 2 runs (4 atoms, 4 bands): 5 s (170 irreducible k-points) and 5 s (475 irreducible k-points) on 4 vCPUs (AMD EPYC).", "Together these used 4.3 vCPU-minutes."]}}